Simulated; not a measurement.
{"formula": "MnNb4Te8", "space_group": "P6_3/mmc", "property": "orbital make-up of the electronic states", "method": {"name": "r²SCAN+rVV10, with Löwdin's projections of the states", "program": "our DFT code", "known_error": "In our tests on 61 crystals, our DFT code and VASP agreed within 0.05 eV on a centre and 1 point on a share nine times in ten, but another choice of orbitals often changes a share by 10 to 60% of itself, and typically moves a centre by 0.1 eV, or by 0.3 for an early metal's d and 0.7 for a metal's p."}, "notes": ["Our DFT code projects the states on free atoms' orbitals, made orthogonal by Löwdin's method, and our own script averages over energy, so counts and shares are approximate.", "A shell's centre is the mean energy of the middle 80% of its filled states, over all its element's atoms, and its marks are the means around their 10% and 90% points. Its count includes its share of the bonds, so a formally empty shell has one too.", "Energies are from the Fermi level, and states are counted down to −12 eV, or −17 for Nb 4d, Te 5s and Te 5p. A shell may have gaps between its marks, so its centre is a mean and needn't be a level. Weight in a distant band can pull a mark far out, and the centre too.", "Densities of states are of both spins, and are converged to about 5%, except beside narrow peaks and in dips. Those at the Fermi level are averaged over about 0.1 eV, so beside a steep edge they take in its tail.", "The rest of the states lies in shells that aren't named, such as most elements' outer s, or in no orbital, as between the atoms. Most metals' empty p shells aren't projected on, so their neighbours' counts and shares take in part of that weight.", "These states are calculated without spin–orbit coupling, which would split Te 5p.", "The remaining notes are on the crystal's structure and ground state.", "r²SCAN+rVV10 can give a metal moments that are too large, or that the real one lacks, and can choose the wrong order."], "values": {"filled_shells": {"Mn 3d": {"electrons_per_atom": 5.5, "centre_eV": -3.52, "lower_mark_eV": -4.8, "upper_mark_eV": -1.5}, "Nb 4d": {"electrons_per_atom": 4.4, "centre_eV": -2.25, "lower_mark_eV": -6.7, "upper_mark_eV": -0.4}, "Te 5s": {"electrons_per_atom": 1.8, "centre_eV": -11.47, "lower_mark_eV": -12.4, "upper_mark_eV": -8.1}, "Te 5p": {"electrons_per_atom": 4.3, "centre_eV": -3.15, "lower_mark_eV": -5.2, "upper_mark_eV": -1.2}}, "states_at_the_fermi_level_per_eV_per_atom": 0.28, "mean_states_per_eV_per_atom_in_ranges_from_the_fermi_level": {"−1.5 to 0 eV": 0.65, "−0.3 to 0 eV": 0.38, "0 to 0.3 eV": 0.23, "0 to 1.5 eV": 0.34}, "shares_at_the_fermi_level_percent": {"Nb 4d": 60, "Te 5p": 29, "Mn 3d": 4, "Te 5s": 2, "the rest": 4}, "states_at_the_fermi_level_per_eV_per_atom_of_its_element": {"Mn 3d": 0.15, "Nb 4d": 0.55, "Te 5s": 0.009, "Te 5p": 0.13}}, "structure": {"cell": {"a": 7.454, "c": 13.857}, "sites": [["Mn", "2a", 0, 0, 0], ["Nb", "2b", 0, 0, 0.25], ["Nb", "6h", 0.4853, 0.9706, 0.25], ["Te", "4f", "1/3", "2/3", 0.1093], ["Te", "12k", 0.1701, 0.3402, 0.6238]], "relaxed_in": "r²SCAN+rVV10", "starting_structure": "a guess, made by putting other elements into another crystal's structure, and relaxing or resizing it with learned potentials"}, "ground_state": {"method": "r²SCAN+rVV10", "program": "our DFT code", "energy_above_hull_meV_per_atom": 0, "magnetic_order": "antiferromagnetic"}, "notes_on_the_results": {"notes": ["Within 1.5 eV of the Fermi level the density of states, per eV and atom and averaged over about 0.1 eV, is highest (1.05) at −0.45 eV. It stays above half of that from −0.97 to −0.33 eV. Within 1.5 eV of the Fermi level it is lowest (0.031) at +0.65 eV."]}, "run_times": {"this_property": ["Our DFT code, r²SCAN+rVV10 single point with density of states (26 atoms, 108 k-points, 500-point k-mesh for the density of states, spin-polarised): 4.9 min on 16 vCPUs (Intel Xeon)."]}}